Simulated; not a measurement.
{"property": "nucleation of a metal on a surface: a small cluster, flat against heaped", "metal": "Pd", "atoms": 5, "substrate": "bare GaN(10-10)", "series": ["Pd clusters on bare GaN(10-10), by the number of atoms", "Clusters of 5 atoms on bare GaN(10-10), by the metal", "Clusters of 5 Pd atoms, by the substrate"], "slab": "The slab was cut from the bulk crystal, with 4 bilayers and a bare, relaxed back. The lowest 2 are held. Its cell has 96 atoms.", "method": "Plane-wave PAW DFT, with a dipole correction, a 2×2 k-mesh and 0.03 eV of Gaussian smearing, from which the energies are extrapolated to none. r²SCAN+rVV10 (cutoff 510 eV) chose the structures. PBEsol (510 eV) and rev-vdW-DF2 (510 eV) relaxed those again wherever they give a value, with no wider search. All are on r²SCAN+rVV10's lattice. In the DFT code each final energy had a search for lower electronic states with collinear spins, which doesn't try every magnetic order. There is no spin–orbit, zero-point or thermal term, and no vibrations were calculated. The free atom is in each method's lowest state, which needn't be the real atom's.", "search": "The learned potentials PET-MAD-S v1.6.0 and PET-OMat-S v1.0.0 (with D3) and a third one relaxed 470 random, grown and altered starts, and any that split or came within 4.3 Å of its periodic image was dropped. r²SCAN+rVV10 at 450 eV on a 1×1 k-mesh shifted off Γ began to relax 22 of their low structures, and went on with 4, of which 2 had the full settings. A potential also chose some of the relaxations' steps, but every structure here ends on DFT's own forces (at most 0.06 eV/Å, or 0.08 in the other relaxed methods).", "definitions": "A cluster is heaped if an atom sits on top of others, or stands over 1.2 Å above one and clearly further from the slab, so an upright one counts. Any other is called flat, and can be tilted, puckered or even three-dimensional. Either may be a saddle. One under which a bond of the slab has parted counts apart, as reacted. Reactions, alloying and defects weren't searched for. But for their difference, the energies are of the lower of flat and heaped, and a positive binding is a gain.", "known_errors": "This method missed our own marks against measurements. In r²SCAN+rVV10, dimers' binding on metals had a median error of 47% (0.09 eV; always guessing the measured median gives 34%), too strong in 6 of 14, with the right sign in 10 of 11 changes over 0.1 eV. Lone atoms' binding, nearly all on metals, had a median error of 26% (0.53 eV; always guessing the measured median gives 15%), too strong in 21 of 26, with the right sign in 48 of 62 changes over 0.1 eV. Whether the flat cluster of six is the lower gave the observed wetting in 50 of 59 pairs, and wrongly said 'wets' in 9 and 'does not wet' in 0, while guessing that metals alone are wetted gets 50. No nitride, silica or passivated face was among these. A search of twice the effort from another seed, on 25 random pairs of this sort, ended over 0.1 eV lower for 8 of 129 structures and as much higher for 1 (by at most 1.2 eV, or 11% of that one's binding against free atoms). It found 6 forms that the first hadn't, and missed 3. With a denser mesh (and a metal one layer thicker) or a wider sheet, the binding per atom of 12 clusters of four against free atoms moved by at most 0.09 eV (2%). Heaped less flat moved by at most 0.11 eV (10% of its mean size), but for one case whose new search missed the lowest heap, by 2.0 eV.", "doubts": ["Bulk Pd is magnetic in r²SCAN+rVV10, which the real metal isn't."], "energies_eV": {"heaped less flat, for the whole cluster (positive if flat is lower)": {"r²SCAN+rVV10": -0.02, "PBEsol": -0.17, "rev-vdW-DF2": 0.06}, "binding per atom, against lone adatoms": {"r²SCAN+rVV10": 0.55, "PBEsol": 0.61, "rev-vdW-DF2": 0.48}, "binding of the last atom, against a lone adatom": {"r²SCAN+rVV10": 1.04, "PBEsol": 1.29, "rev-vdW-DF2": 0.98}, "energy per atom over the bulk metal": {"r²SCAN+rVV10": 0.94, "PBEsol": 0.96, "rev-vdW-DF2": 0.84}, "binding per atom, against free atoms": {"r²SCAN+rVV10": 3.5, "PBEsol": 3.49, "rev-vdW-DF2": 3.19}, "binding against two clusters, of 3 and 2 atoms": {"r²SCAN+rVV10": 1.36, "PBEsol": 1.57, "rev-vdW-DF2": 1.32}}, "agreement_on_the_sign": {"heaped less flat, for the whole cluster (positive if flat is lower)": "the methods disagree", "binding per atom, against lone adatoms": "all 3 methods agree"}, "structures_in_r²SCAN+rVV10": {"surface_cell_ang": [[10.85, 0.0], [-4.94, 9.09]], "flat": {"shape": "planar", "raised_atoms": 0, "distances_between_neighbours_ang": [2.52, 2.62, 2.73, 2.73, 2.94, 2.95], "each_atom's_nearest_in_the_slab_ang": ["Ga 2.56, Ga 2.56", "N 2.14", "N 2.14", "N 2.01", "N 2.02"], "heights_over_the_clean_slab's_highest_atom_but_H_ang": [2.18, 1.66, 1.66, 1.61, 1.61], "largest_move_of_a_slab_atom_but_H_ang": 0.43, "bader_charge_e": -0.14, "atoms'_Hirshfeld_moments_muB": [0.0, 0.4, 0.4, -0.4, -0.4], "moment_of_the_cell_muB": 0.0, "highest_filled_and_lowest_empty_level_on_the_mesh_from_the_vacuum_eV": [-4.51, -4.38], "binding_within_the_cluster_lifted_off_and_frozen_eV": 7.02, "binding_of_that_frozen_cluster_to_the_slab_eV": 10.47, "distance_to_its_periodic_image_ang": 5.4, "atoms_from_its_middle_ang": ["Pd 0.04 -0.08 0.43", "Pd 0.06 -2.75 -0.09", "Pd 2.27 -1.55 -0.09", "Pd -0.04 2.81 -0.13", "Pd -2.34 1.57 -0.13"], "nearest_slab_atoms_ang": ["N 0.70 2.02 -1.83", "N -2.07 0.52 -1.83", "N 0.44 -4.12 -1.69", "N 3.22 -2.62 -1.69", "Ga 1.54 0.25 -1.62", "Ga -1.05 -1.16 -1.62", "Ga -3.58 3.31 -1.75", "Ga -0.83 4.81 -1.76", "Ga 1.49 -2.75 -2.60", "Ga -0.98 1.81 -2.74", "Ga 1.86 3.35 -2.60", "Ga -3.82 0.27 -2.60", "Ga -1.30 -4.26 -2.53", "Ga 4.28 -1.23 -2.53", "N 0.56 -1.03 -2.74", "N -1.91 3.52 -2.71", "N -2.19 -2.51 -2.57", "N 3.29 0.47 -2.58"]}, "heaped": {"shape": "three-dimensional", "raised_atoms": 1, "distances_between_neighbours_ang": [2.53, 2.56, 2.59, 2.59, 2.62, 2.62, 2.91, 2.91], "each_atom's_nearest_in_the_slab_ang": ["N 2.18", "N 2.20, Ga 2.38", "N 2.20, Ga 2.38", "N 2.18", "Ga 4.01"], "heights_over_the_clean_slab's_highest_atom_but_H_ang": [1.71, 2.03, 2.03, 1.71, 3.61], "largest_move_of_a_slab_atom_but_H_ang": 0.29, "bader_charge_e": -0.02, "atoms'_Hirshfeld_moments_muB": [0.4, -0.4, -0.4, 0.4, 0.1], "moment_of_the_cell_muB": 0.0, "highest_filled_and_lowest_empty_level_on_the_mesh_from_the_vacuum_eV": [-4.68, -3.95], "binding_within_the_cluster_lifted_off_and_frozen_eV": 9.59, "binding_of_that_frozen_cluster_to_the_slab_eV": 7.92, "distance_to_its_periodic_image_ang": 7.4, "atoms_from_its_middle_ang": ["Pd 1.80 -0.63 -0.51", "Pd -1.82 0.70 -0.19", "Pd 0.41 1.90 -0.19", "Pd -0.45 -1.85 -0.51", "Pd 0.07 -0.12 1.40"], "nearest_slab_atoms_ang": ["N -0.07 -3.20 -2.18", "N 2.73 -1.68 -2.18", "N -2.50 1.27 -2.20", "N 0.30 2.79 -2.20", "Ga -1.54 -0.42 -2.27", "Ga 1.19 1.06 -2.27", "Ga 1.03 -1.89 -3.09", "N 0.12 -0.22 -3.25", "Ga -1.79 -3.45 -3.04", "Ga 3.87 -0.38 -3.04"]}}, "lone_adatom": {"binding_against_the_free_atom_eV": {"r²SCAN+rVV10": 2.95, "PBEsol": 2.88, "rev-vdW-DF2": 2.71}, "in_r²SCAN+rVV10": {"each_atom's_nearest_in_the_slab_ang": ["N 2.07"], "heights_over_the_clean_slab's_highest_atom_but_H_ang": [1.62], "largest_move_of_a_slab_atom_but_H_ang": 0.29, "bader_charge_e": 0.01, "atoms'_Hirshfeld_moments_muB": [0.0], "moment_of_the_cell_muB": 0.0, "highest_filled_and_lowest_empty_level_on_the_mesh_from_the_vacuum_eV": [-5.09, -3.69]}}, "free_atom's_unpaired_electrons": {"r²SCAN+rVV10": 0.0, "PBEsol": 0.0, "rev-vdW-DF2": 0.0, "HSE06+D3(BJ)": 0.0}, "bulk_metal_cohesive_energy_eV": {"r²SCAN+rVV10": 4.44, "PBEsol": 4.44, "rev-vdW-DF2": 4.02}, "clean_slab_in_r²SCAN+rVV10": {"band_edges_from_the_vacuum_on_a_2x2_mesh_through_Gamma_eV": [-5.87, -3.91]}, "other_runs": "Those of the lone adatom, the clean slab and the other references are in this pair's record of two atoms, and each smaller cluster's in its own.", "run_times": ["relaxations with a learned potential, and not DFT, 5 runs (101 atoms): 1 to 18 s each on one shared H100.", "search for a cluster's structures on the learned potential PET-MAD-S v1.6.0 (101 atoms): 312 s on 8 vCPUs (Intel Xeon).", "search for a cluster's structures on the learned potential PET-OMat-S v1.0.0 (101 atoms): 528 s on 8 vCPUs (AMD EPYC).", "r²SCAN+rVV10 points of a first look at a cluster, in the DFT code, 10 runs (101 atoms): 103 to 228 s each on 8 vCPUs (AMD EPYC, AMD EPYC 9755, Intel Xeon).", "r²SCAN+rVV10 points of a first look at a cluster (first steps chosen on PET-MAD-S v1.6.0, corrected to them), in the DFT code, 6 runs (101 atoms): 134 to 377 s each on 8 vCPUs (AMD EPYC 9755, Intel Xeon).", "r²SCAN+rVV10 points of a first look at a cluster (first steps chosen on PET-OMat-S v1.0.0, corrected to them), in the DFT code, 6 runs (101 atoms): 141 to 264 s each on 8 vCPUs (AMD EPYC, AMD EPYC 9755, Intel Xeon).", "r²SCAN+rVV10 points that relax a cluster (first steps chosen on PET-MAD-S v1.6.0, corrected to them), in the DFT code, 2 runs (101 atoms): 169 to 319 s each on 8 vCPUs (Intel Xeon).", "r²SCAN+rVV10 points that relax a cluster (first steps chosen on PET-OMat-S v1.0.0, corrected to them), in the DFT code (101 atoms): 313 s on 8 vCPUs (Intel Xeon).", "r²SCAN+rVV10 points that relax a cluster, with the search for lower states (first steps chosen on PET-MAD-S v1.6.0, corrected to them), in the DFT code (101 atoms): 662 s on 16 vCPUs (Intel Xeon 6975P-C).", "r²SCAN+rVV10 points that relax a cluster, with the search for lower states, in the DFT code (101 atoms): 2,504 s on 16 vCPUs (Intel Xeon).", "PBEsol points that relax a cluster, with the search for lower states (first steps chosen on PET-MAD-S v1.6.0, corrected to them), in the DFT code (101 atoms): 466 s on 16 vCPUs (AMD EPYC 9755).", "rev-vdW-DF2 points that relax a cluster, with the search for lower states (first steps chosen on PET-MAD-S v1.6.0, corrected to them), in the DFT code (101 atoms): 680 s on 16 vCPUs (Intel Xeon).", "r²SCAN+rVV10 single points of a cluster lifted off its slab, with the search for lower states, in the DFT code, 2 runs (5 atoms): 168 to 732 s each on 8 vCPUs (AMD EPYC 9755, Intel Xeon).", "PBEsol points that relax a cluster, with the search for lower states, in the DFT code (101 atoms): 589 s on 16 vCPUs (Intel Xeon 6975P-C).", "rev-vdW-DF2 points that relax a cluster, with the search for lower states, in the DFT code (101 atoms): 1,600 s on 16 vCPUs (Intel Xeon)."]}